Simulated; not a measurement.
{"material": "P-3m1 Sc₂C(10-10) on P2/c YTaO₄(001)", "family": "metals on semiconductors and insulators", "design": {"substrate": "YTaO4", "film": "Sc2C", "fit": 1}, "method": "One abrupt interface between two stoichiometric slabs in vacuum, at 0 K, with the film strained to the substrate. Indices are on the axes of each space group's standard setting. Each crystal was relaxed beforehand in r²SCAN+rVV10 in VASP. The learned potential PET-MAD ranked its faces and endings, and with D3 chose the arrangement, and but for magnetic metals and some other magnets set the film's thinning and inner displacements and each slab's far face, which DFT holds as they are. r²SCAN+rVV10 in our DFT code (PAW, 480 eV, dipole correction) relaxed up to 6 Å on each side of the interface, and the same atoms of each slab alone, for up to three pairs of endings. The values are those of the pair with the highest work of separation less the cost of its two cuts, which is the potential's less what the bare slabs gain in DFT. Band edges are those of the unstrained bulk crystals in HSE06, plus any spin–orbit shift from r²SCAN in VASP, lined up by the atoms' potentials in each slab's middle, and followed to the interface along any field there.", "check_against_measurements": {"summary": "The barriers were compared with published measurements on 249 pairs, whatever face was measured and with a pair's two barriers related by its measured gap, and were 0.45 eV off for electrons and 0.53 for holes (root mean square), with the largest misses on wide gaps. Their differences between two substrates under one metal beat predicting none, though for electrons only narrowly without the gaps of over 5 eV, but those between two metals on one substrate didn't: they were 0.44 eV off against 0.38, though 70% of those measured at 0.2 eV or more had the right sign. The works were compared with those of 62 pairs, mostly from liquid drops on ceramics or glass and then raised by 28% (the median by which the solid metals' calculated surface energies exceed their liquids' measured surface tensions), and were 0.76 J/m² too high on average, most of all on nitrides, SiC and diamond, and their differences were worse than predicting none (1.04 against 0.54 J/m²). The dipole is unchecked. Where two metals' barriers were calculated to differ by 0.65 eV or more, the measured difference was typically a third of that, so a ranking of metals is the calculation's, and may not hold in real contacts. The 25 electron barriers that were calculated at 0.6 eV or less, with 1.5 eV or more for holes, were 0.5 eV too low on average. About a fifth of the library was added after this comparison: most of its magnets, ordered alloys and semimetals, every crystal of over 24 atoms, and those with Pr, Nd or a noble gas. Eleven electron barriers with those metals, seven of them Cr's, were then 0.77 eV off, or 0.43 without Cr on BN, which was 2.2 eV too low. Three more were stopped unfinished.", "properties": {"electron barrier": {"bar": "missed, with an error in a change of substrate of 0.63 eV, against a bar of 0.40 and 1.31 for predicting no change", "least_change_taken_as_resolved": "0.65 eV"}, "hole barrier": {"bar": "missed, with an error in a change of substrate of 0.80 eV, against a bar of 0.40 and 1.71 for predicting no change", "least_change_taken_as_resolved": "0.8 eV"}}, "failed": {"a barrier's change between two metals on one substrate": "an error of 0.44 eV, against a bar of 0.40 and 0.38 for predicting no change", "work of separation": "an error in a change of 1.04 J/m², against a bar of 0.45 and 0.54 for predicting no change"}}, "known_limit": "Against measurements of liquid metals on crystals with a gap, this method's works of separation did worse than predicting no change. They are those of ideal, clean faces, and can be many times the measured ones, above all on diamond, SiC and nitrides.", "warnings": ["Nothing tests how far the two crystals would react in time, or whether this interface could be grown. Other faces, endings or oxygen contents can give very different values."], "caution": "Some of these results are doubtful; see the notes after them.", "substrate": {"formula": "YTaO4", "space_group": "P2/c", "lattice_lengths_A": [5.108, 5.432, 5.293], "face": "(001)", "cells_in_the_ending": 1, "outer_planes_before_relaxing": "O, O at 0.5 Å, YTa at 1.3 Å, O at 2.1 Å (the cut goes through a plane of O₂, and leaves it partly filled, with O)", "on_the_relaxed_bare_face": "each element's outermost atom lies at a depth of 0.0 Å for O, 1.1 Å for Ta and 1.1 Å for Y", "hse06_gap_eV": 5.63, "r2scan_rvv10_gap_without_spin_orbit_coupling_eV": 4.56, "spin_orbit_coupling_included": true, "bare_ionisation_energy_eV": 8.63, "bare_electron_affinity_eV": 3.0}, "film": {"formula": "Sc2C", "space_group": "P-3m1", "lattice_lengths_A": [3.322, 3.322, 5.645], "face": "(10-10)", "cells_in_the_ending": 1, "outer_planes_before_relaxing": "Sc, C at 1.0 Å, Sc at 1.9 Å, Sc at 2.9 Å", "on_the_relaxed_bare_face": "each element's outermost atom lies at a depth of 0.0 Å for Sc and 0.8 Å for C", "note": "The lattice lengths are the unstrained crystal's, and the bare levels the strained film's.", "bare_work_function_eV": 2.77}, "fit": "3 cells of Sc₂C(10-10) on 2 of YTaO₄(001), with [0001] along [010], in 55.5 Å² and 120 atoms; the film is strained by +2.5% and −3.8% in the plane and +0.1% along its normal", "values": {"electron_barrier_eV": 0.59, "hole_barrier_eV": 5.04, "work_of_separation_J_per_m2": 1.54, "shortest_distance_across_A": 2.04, "interface_dipole_eV": -0.83}, "standard_errors": {}, "definitions": {"electron_barrier_eV": "The substrate's conduction edge less the Fermi level.", "hole_barrier_eV": "The Fermi level less the substrate's valence edge.", "work_of_separation_J_per_m2": "The energy to part the interface into two relaxed slabs, with the film still strained.", "shortest_distance_across_A": "The shortest distance between an atom of the substrate and one of the film.", "interface_dipole_eV": "How far joining raises the film's levels against the substrate's, from where a common vacuum level puts them."}, "search": ["the learned potential PET-MAD, with D3's dispersion, relaxed 32 placings, and has a work of separation of 1.71 J/m² for this one", "YTaO₄ ends, before relaxing and in one cell of its face, in O, O at 0.5 Å, YTa at 1.3 Å, O at 2.1 Å (the cut goes through a plane of O₂, and leaves it partly filled, with O)", "Sc₂C ends, before relaxing and in one cell of its face, in Sc, C at 1.0 Å, Sc at 1.9 Å, Sc at 2.9 Å"], "other_endings": [], "bonding": "shortest distance across 2.04 Å (Sc–O, the film's atom first); contacts within 1.17 times their covalent radii and 0.7 Å of both atoms' shortest: Sc–O 7.2 per nm² at 2.04–2.20 Å", "structure": {"cell_A": [[0.0, 5.432, 0.0], [-10.216, 0.0, 0.0], [0.0, 0.0, 43.2]], "symbols": "O O Y Ta O O O O Y Ta O O O O Y Ta O O O O Y Ta O O O O Y Ta O O O O Y Ta O O O O Y Ta O O O O Y Ta O O O O Y Ta O O O O Y Ta O O O O Y Ta O O O O Y Ta O O O O Y Ta O O O O Y Ta O O Sc C Sc Sc C Sc Sc C Sc Sc C Sc Sc C Sc Sc C Sc Sc C Sc Sc C Sc Sc C Sc Sc C Sc Sc C Sc Sc C Sc", "substrate_atoms": 84, "positions_from_the_learned_potential_A": [[-4.91, 2.72, 6.6], [-1.8, 0.32, 6.77], [-3.28, 4.14, 7.69], [-0.7, 1.51, 7.65], [-4.49, 0.37, 8.4], [-2.02, 2.47, 8.74], [-4.66, 2.99, 9.21], [-2.07, 5.03, 9.47], [-3.46, 1.29, 10.29], [-0.89, 3.82, 10.3], [-4.86, 5.04, 11.11], [-2.24, 3.03, 11.52], [-4.97, 2.42, 11.73], [-2.38, 0.44, 12.15], [-3.75, 4.16, 12.94], [-1.2, 1.66, 12.94], [-0.02, 0.44, 13.73], [-2.53, 2.38, 14.21], [-0.17, 3.05, 14.29], [-2.68, 4.99, 14.78], [-4.06, 1.27, 15.57], [-1.5, 3.77, 15.57], [-0.32, 4.99, 16.36], [-2.83, 3.05, 16.84], [-0.47, 2.38, 16.92], [-2.98, 0.44, 17.4], [-4.36, 4.16, 18.2], [-1.8, 1.66, 18.2], [-0.62, 0.44, 18.99], [-3.13, 2.4, 19.48], [-0.74, 3.03, 19.64], [-3.28, 5.0, 20.11], [-4.61, 1.28, 20.81], [-2.09, 3.77, 20.85], [-0.93, 5.0, 21.67], [-3.38, 2.93, 22.08], [-0.97, 2.45, 22.35], [-3.57, 0.3, 22.86], [-4.87, 4.11, 23.5], [-2.33, 1.58, 23.5], [-1.01, 0.4, 24.26], [-3.68, 2.47, 24.62], [-10.01, 2.72, 6.6], [-6.91, 0.32, 6.77], [-8.39, 4.14, 7.69], [-5.81, 1.51, 7.65], [-9.6, 0.37, 8.4], [-7.12, 2.47, 8.74], [-9.77, 2.99, 9.21], [-7.18, 5.03, 9.47], [-8.57, 1.29, 10.29], [-6.0, 3.82, 10.3], [-9.97, 5.04, 11.11], [-7.35, 3.03, 11.52], [-10.08, 2.42, 11.73], [-7.49, 0.44, 12.15], [-8.86, 4.16, 12.94], [-6.31, 1.66, 12.94], [-5.13, 0.44, 13.73], [-7.64, 2.38, 14.21], [-5.28, 3.05, 14.29], [-7.79, 4.99, 14.78], [-9.16, 1.27, 15.57], [-6.61, 3.77, 15.57], [-5.43, 4.99, 16.36], [-7.94, 3.05, 16.84], [-5.58, 2.38, 16.92], [-8.09, 0.44, 17.4], [-9.46, 4.16, 18.2], [-6.91, 1.66, 18.2], [-5.73, 0.44, 18.99], [-8.22, 2.42, 19.47], [-5.84, 3.07, 19.66], [-8.36, 5.02, 20.04], [-9.79, 1.28, 20.79], [-7.21, 3.82, 20.83], [-6.15, 5.16, 21.78], [-8.48, 2.91, 22.01], [-6.0, 2.5, 22.31], [-8.75, 0.3, 22.64], [-9.96, 4.08, 23.39], [-7.32, 1.36, 23.2], [-6.39, 0.25, 24.39], [-7.98, 2.39, 24.61], [-8.84, 4.38, 36.6], [-0.33, 0.04, 35.83], [-2.03, 1.33, 34.9], [-0.32, 4.37, 33.88], [-8.84, 0.19, 32.96], [-0.32, 1.38, 32.0], [-8.84, 4.4, 31.03], [-0.31, 0.16, 30.08], [-2.0, 1.44, 29.2], [-0.37, 4.43, 28.13], [-8.85, 0.18, 27.18], [-0.41, 1.13, 26.12], [-2.03, 4.38, 36.6], [-3.74, 0.04, 35.83], [-5.43, 1.33, 34.9], [-3.73, 4.37, 33.88], [-2.03, 0.19, 32.96], [-3.73, 1.38, 32.0], [-2.03, 4.41, 31.04], [-3.73, 0.2, 30.11], [-5.47, 1.44, 29.18], [-3.73, 4.53, 28.16], [-2.04, 0.35, 27.32], [-3.72, 1.61, 26.52], [-5.44, 4.38, 36.6], [-7.14, 0.04, 35.83], [-8.84, 1.33, 34.9], [-7.14, 4.37, 33.88], [-5.43, 0.19, 32.96], [-7.13, 1.38, 32.0], [-5.43, 4.41, 31.04], [-7.15, 0.16, 30.08], [-8.85, 1.37, 29.09], [-7.1, 4.43, 28.15], [-5.4, 0.31, 27.3], [-7.13, 1.19, 26.21]], "relaxed_positions_A": [[-4.91, 2.72, 6.6], [-1.8, 0.32, 6.77], [-3.28, 4.14, 7.69], [-0.7, 1.51, 7.65], [-4.49, 0.37, 8.4], [-2.02, 2.47, 8.74], [-4.66, 2.99, 9.21], [-2.07, 5.03, 9.47], [-3.46, 1.29, 10.29], [-0.89, 3.82, 10.3], [-4.86, 5.04, 11.11], [-2.24, 3.03, 11.52], [-4.97, 2.42, 11.73], [-2.38, 0.44, 12.15], [-3.75, 4.16, 12.94], [-1.2, 1.66, 12.94], [-0.02, 0.44, 13.73], [-2.53, 2.38, 14.21], [-0.17, 3.05, 14.29], [-2.68, 4.99, 14.78], [-4.06, 1.27, 15.57], [-1.5, 3.77, 15.57], [-0.32, 4.99, 16.36], [-2.83, 3.05, 16.84], [-0.47, 2.38, 16.92], [-2.98, 0.44, 17.4], [-4.36, 4.16, 18.2], [-1.8, 1.66, 18.2], [-0.62, 0.44, 18.99], [-3.14, 2.38, 19.45], [-0.77, 3.03, 19.59], [-3.29, 4.99, 20.07], [-4.58, 1.26, 20.88], [-2.1, 3.77, 20.86], [-0.93, 5.0, 21.61], [-3.4, 2.96, 22.05], [-0.98, 2.47, 22.33], [-3.61, 0.28, 22.89], [-4.92, 4.13, 23.55], [-2.34, 1.61, 23.49], [-1.0, 0.34, 24.16], [-3.85, 2.47, 24.54], [-10.01, 2.72, 6.6], [-6.91, 0.32, 6.77], [-8.39, 4.14, 7.69], [-5.81, 1.51, 7.65], [-9.6, 0.37, 8.4], [-7.12, 2.47, 8.74], [-9.77, 2.99, 9.21], [-7.18, 5.03, 9.47], [-8.57, 1.29, 10.29], [-6.0, 3.82, 10.3], [-9.97, 5.04, 11.11], [-7.35, 3.03, 11.52], [-10.08, 2.42, 11.73], [-7.49, 0.44, 12.15], [-8.86, 4.16, 12.94], [-6.31, 1.66, 12.94], [-5.13, 0.44, 13.73], [-7.64, 2.38, 14.21], [-5.28, 3.05, 14.29], [-7.79, 4.99, 14.78], [-9.16, 1.27, 15.57], [-6.61, 3.77, 15.57], [-5.43, 4.99, 16.36], [-7.94, 3.05, 16.84], [-5.58, 2.38, 16.92], [-8.09, 0.44, 17.4], [-9.46, 4.16, 18.2], [-6.91, 1.66, 18.2], [-5.73, 0.44, 18.99], [-8.24, 2.41, 19.42], [-5.87, 3.08, 19.59], [-8.37, 5.02, 20.0], [-9.8, 1.28, 20.81], [-7.21, 3.82, 20.81], [-6.17, 5.15, 21.73], [-8.5, 2.93, 21.94], [-6.04, 2.49, 22.24], [-8.76, 0.31, 22.6], [-9.98, 4.08, 23.46], [-7.36, 1.4, 23.18], [-6.45, 0.28, 24.35], [-8.07, 2.44, 24.55], [-8.89, 4.31, 36.54], [-0.37, -0.03, 35.77], [-2.07, 1.26, 34.84], [-0.37, 4.29, 33.82], [-8.88, 0.12, 32.9], [-0.36, 1.3, 31.94], [-8.88, 4.35, 30.92], [-0.35, 0.14, 30.0], [-2.03, 1.42, 29.14], [-0.4, 4.43, 28.01], [-8.9, 0.24, 27.1], [-0.51, 1.15, 26.0], [-2.07, 4.31, 36.54], [-3.78, -0.03, 35.77], [-5.48, 1.26, 34.84], [-3.77, 4.29, 33.82], [-2.07, 0.12, 32.9], [-3.77, 1.3, 31.94], [-2.07, 4.37, 30.94], [-3.77, 0.17, 30.03], [-5.5, 1.43, 29.1], [-3.76, 4.54, 28.06], [-2.08, 0.35, 27.25], [-3.74, 1.63, 26.39], [-5.48, 4.31, 36.54], [-7.18, -0.03, 35.77], [-8.88, 1.26, 34.84], [-7.18, 4.29, 33.82], [-5.47, 0.12, 32.9], [-7.18, 1.3, 31.94], [-5.47, 4.38, 30.94], [-7.19, 0.14, 29.99], [-8.89, 1.36, 29.03], [-7.14, 4.43, 28.04], [-5.45, 0.32, 27.22], [-7.19, 1.26, 26.18]], "largest_force_eV_per_A": 0.065}, "notes_on_the_results": {"warnings": ["YTaO₄'s bare levels, and so the dipole, are those of its partly filled plane, and may be far from a real surface's. So may the line-up, where the crystals hardly bond."]}, "run_times": ["structure search with the learned potential PET-MAD and D3 (120 atoms): 277 s on 16 vCPUs (AMD EPYC).", "r²SCAN+rVV10 potentials and edges of a bulk crystal in our DFT code (12 atoms): 4 s on 16 vCPUs (AMD EPYC).", "HSE06 band edges of a bulk crystal in our DFT code (12 atoms): 12 s on 16 vCPUs (AMD EPYC).", "r²SCAN+rVV10 relaxation of a slab in our DFT code, 2 runs (36 to 120 atoms): 136 to 2,419 s each on 16 vCPUs (AMD EPYC).", "r²SCAN+rVV10 single point of a slab in our DFT code, 2 runs (36 to 120 atoms): 74 to 1,100 s each on 16 vCPUs (AMD EPYC).", "r²SCAN+rVV10 relaxation of a slab in our DFT code (84 atoms): 77 s on 16 vCPUs (AMD EPYC).", "r²SCAN+rVV10 single point of a slab in our DFT code (84 atoms): 106 s on 16 vCPUs (Intel Xeon)."]}